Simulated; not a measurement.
{"material": "F-43m BeS(110) on P2₁/m HfS₃(001)", "family": "junctions of semiconductors and insulators", "design": {"substrate": "HfS3", "film": "BeS", "fit": 1}, "method": "One abrupt interface between two stoichiometric slabs in vacuum, at 0 K, with the film strained to the substrate. Indices are on the axes of each space group's standard setting. Each crystal was relaxed beforehand in r²SCAN+rVV10 in VASP. The learned potential PET-MAD ranked its faces and endings, and with D3 chose the arrangement, and but for magnetic metals and some other magnets set the film's thinning and inner displacements and each slab's far face, which DFT holds as they are. r²SCAN+rVV10 in our DFT code (PAW, 480 eV, dipole correction) relaxed up to 6 Å on each side of the interface, and the same atoms of each slab alone, for up to three pairs of endings. The values are those of the pair with the highest work of separation less the cost of its two cuts, which is the potential's less what the bare slabs gain in DFT. Band edges are those of the unstrained bulk crystals in HSE06, plus any spin–orbit shift from r²SCAN in VASP, lined up by the atoms' potentials in each slab's middle, and followed to the interface along any field there.", "check_against_measurements": {"summary": "The valence offsets were compared with published measurements on 103 pairs, whatever face was measured, and the conduction offsets on 40, many of them derived from measured gaps. They were 0.91 and 0.93 eV off (root mean square). Half of the valence offsets were within 0.38 eV, but 19 missed by over 1 eV, and the worst by 3.9 eV. Sorted afterwards, those with a face that is said to be made neutral by a partly filled plane, or with a warning of a field, did no better than predicting no change, and those with a gap of over 6 eV were about 1.2 eV off. The work and the dipole are unchecked. About a fifth of the library was added after this comparison: most of its magnets, ordered alloys and semimetals, every crystal of over 24 atoms, and those with Pr, Nd or a noble gas.", "properties": {"valence offset": {"bar": "missed, with a mean error in a change of 0.92 eV, against a bar of 0.35 and 1.76 for predicting no change", "least_change_taken_as_resolved": "0.95 eV"}, "conduction offset": {"bar": "missed, with a mean error in a change of 0.70 eV, against a bar of 0.35 and 1.42 for predicting no change", "least_change_taken_as_resolved": "0.95 eV"}}}, "known_limit": "Our DFT code often warns that a k-mesh, which is shifted off Γ, lacks the crystal's symmetry. For 107 bulk crystals with that warning, the HSE06 gaps were within 0.1 eV of VASP's. Its effect on the slabs is untested.", "warnings": ["Nothing tests how far the two crystals would react in time, or whether this interface could be grown. Other faces, endings or oxygen contents can give very different values."], "substrate": {"formula": "HfS3", "space_group": "P2_1/m", "lattice_lengths_A": [5.096, 3.591, 8.996], "face": "(001)", "cells_in_the_ending": 1, "outer_planes_before_relaxing": "S₂, Hf at 1.6 Å, S at 2.5 Å", "on_the_relaxed_bare_face": "each element's outermost atom lies at a depth of 0.0 Å for S and 1.6 Å for Hf", "hse06_gap_eV": 1.94, "r2scan_rvv10_gap_without_spin_orbit_coupling_eV": 1.41, "spin_orbit_coupling_included": true, "bare_ionisation_energy_eV": 6.54, "bare_electron_affinity_eV": 4.61}, "film": {"formula": "BeS", "space_group": "F-43m", "lattice_lengths_A": [4.865, 4.865, 4.865], "face": "(110)", "cells_in_the_ending": 1, "outer_planes_before_relaxing": "BeS, BeS at 1.7 Å", "on_the_relaxed_bare_face": "each element's outermost atom lies at a depth of 0.0 Å for S and 0.4 Å for Be", "note": "The lattice lengths are the unstrained crystal's, and the bare levels the strained film's.", "hse06_gap_eV": 4.08, "r2scan_rvv10_gap_without_spin_orbit_coupling_eV": 3.53, "spin_orbit_coupling_included": false, "bare_ionisation_energy_eV": 7.39, "bare_electron_affinity_eV": 3.31}, "fit": "1 cell of BeS(110) on 1 of HfS₃(001), with [1-10] along [010], in 18.3 Å² and 46 atoms; the film is strained by +4.8% and +4.4% in the plane and −1.6% along its normal", "values": {"valence_offset_eV": -0.14, "conduction_offset_eV": 2.0, "work_of_separation_J_per_m2": 0.3, "shortest_distance_across_A": 2.89, "interface_dipole_eV": 0.71, "alignment": "between types I and II, as the two valence edges are nearly level"}, "standard_errors": {}, "definitions": {"valence_offset_eV": "The film's valence edge less the substrate's.", "conduction_offset_eV": "The film's conduction edge less the substrate's.", "work_of_separation_J_per_m2": "The energy to part the interface into two relaxed slabs, with the film still strained.", "shortest_distance_across_A": "The shortest distance between an atom of the substrate and one of the film.", "interface_dipole_eV": "How far joining raises the film's levels against the substrate's, from where a common vacuum level puts them."}, "search": ["the learned potential PET-MAD, with D3's dispersion, relaxed 32 placings, and has a work of separation of 0.33 J/m² for this one", "HfS₃ ends, before relaxing and in one cell of its face, in S₂, Hf at 1.6 Å, S at 2.5 Å", "BeS ends, before relaxing and in one cell of its face, in BeS, BeS at 1.7 Å"], "other_endings": [], "bonding": "shortest distance across 2.89 Å (Be–S, the film's atom first); contacts within 1.17 times their covalent radii and 0.7 Å of both atoms' shortest: none", "structure": {"cell_A": [[3.591, 0.0, 0.0], [0.0, 5.096, 0.0], [0.0, 0.0, 56.0]], "symbols": "S S Hf S S Hf S S S S Hf S S Hf S S S S Hf S S Hf S S Be S Be S Be S Be S Be S Be S Be S Be S Be S Be S Be S", "substrate_atoms": 24, "positions_from_the_learned_potential_A": [[0.9, 4.94, 6.52], [0.89, 1.92, 6.53], [2.69, 0.88, 8.08], [2.69, 3.43, 8.98], [0.9, 0.87, 9.93], [0.9, 3.42, 10.83], [2.69, 2.38, 12.37], [2.69, 4.45, 12.39], [0.9, 1.02, 15.43], [0.9, 3.1, 15.45], [2.69, 2.05, 16.99], [2.69, 4.6, 17.89], [0.9, 2.05, 18.85], [0.9, 4.6, 19.75], [2.69, 3.56, 21.29], [2.69, 0.54, 21.31], [0.9, 2.2, 24.35], [0.9, 4.28, 24.37], [2.69, 3.23, 25.91], [2.7, 0.69, 26.81], [0.9, 3.23, 27.76], [0.9, 0.69, 28.66], [2.7, 4.66, 30.07], [2.7, 1.61, 30.35], [2.69, 2.46, 49.01], [0.9, 3.38, 49.48], [0.9, 4.65, 47.81], [2.69, 0.8, 47.78], [2.7, 2.1, 46.06], [0.9, 3.36, 46.08], [0.9, 4.65, 44.39], [2.69, 0.81, 44.39], [2.69, 2.1, 42.7], [0.9, 3.35, 42.7], [0.9, 4.65, 41.01], [2.69, 0.81, 41.01], [2.69, 2.1, 39.32], [0.9, 3.35, 39.32], [0.9, 4.65, 37.63], [2.69, 0.81, 37.63], [2.69, 2.11, 35.94], [0.9, 3.36, 35.96], [0.9, 4.65, 34.25], [2.69, 0.8, 34.23], [2.69, 2.34, 32.8], [0.9, 3.38, 32.63]], "relaxed_positions_A": [[0.9, 4.94, 6.52], [0.89, 1.92, 6.53], [2.69, 0.88, 8.08], [2.69, 3.43, 8.98], [0.9, 0.87, 9.93], [0.9, 3.42, 10.83], [2.69, 2.38, 12.37], [2.69, 4.45, 12.39], [0.9, 1.02, 15.43], [0.9, 3.1, 15.45], [2.69, 2.05, 16.99], [2.69, 4.6, 17.89], [0.9, 2.05, 18.85], [0.9, 4.6, 19.75], [2.69, 3.56, 21.29], [2.69, 0.54, 21.31], [0.9, 2.2, 24.35], [0.9, 4.28, 24.37], [2.69, 3.23, 25.91], [2.69, 0.69, 26.81], [0.9, 3.22, 27.76], [0.9, 0.67, 28.66], [2.69, 4.64, 30.08], [2.69, 1.6, 30.34], [2.69, 2.53, 49.2], [0.9, 3.45, 49.66], [0.9, 4.72, 47.99], [2.69, 0.87, 47.96], [2.7, 2.18, 46.25], [0.9, 3.44, 46.26], [0.9, 4.72, 44.58], [2.69, 0.88, 44.58], [2.69, 2.17, 42.89], [0.9, 3.43, 42.89], [0.9, 4.72, 41.2], [2.69, 0.88, 41.2], [2.69, 2.17, 39.5], [0.9, 3.43, 39.5], [0.9, 4.72, 37.81], [2.69, 0.88, 37.81], [2.69, 2.17, 36.14], [0.9, 3.43, 36.13], [0.9, 4.72, 34.41], [2.7, 0.87, 34.41], [2.7, 2.46, 33.1], [0.9, 3.44, 32.77]], "largest_force_eV_per_A": 0.045}, "notes_on_the_results": {"warnings": ["In the slab of BeS, the elements' potentials have shifted from the bulk's by amounts that differ by 0.32 eV, and their mean places its edges."]}, "run_times": ["structure search with the learned potential PET-MAD and D3 (46 atoms): 75 s on 16 vCPUs (AMD EPYC).", "r²SCAN+rVV10 potentials and edges of a bulk crystal in our DFT code, 2 runs (2 to 8 atoms): 4 to 7 s each on 16 vCPUs (AMD EPYC, Intel Xeon).", "HSE06 band edges of a bulk crystal in our DFT code, 2 runs (2 to 8 atoms): 6 to 13 s each on 16 vCPUs (AMD EPYC, Intel Xeon).", "r²SCAN+rVV10 relaxation of a slab in our DFT code, 3 runs (22 to 46 atoms): 28 to 170 s each on 16 vCPUs (Intel Xeon).", "r²SCAN+rVV10 single point of a slab in our DFT code, 3 runs (22 to 46 atoms): 10 to 46 s each on 16 vCPUs (AMD EPYC, Intel Xeon)."]}